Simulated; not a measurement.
{"formula": "Y2MnIr3", "space_group": "R-3m", "property": "Bader charges", "method": {"name": "r²SCAN, with Bader's analysis of the density", "program": "our DFT code", "known_error": "In our tests on over 100 crystals, our DFT code's and VASP's mean charges of an element differed by 0.01 e in the median, and by about 0.3 e at most, in perchlorates, where our DFT code's match a calculation with all the electrons."}, "notes": ["A Bader charge is not an oxidation state: in a salt it's usually smaller, and in an alloy it also counts how the atoms share the space.", "Our own script averages the atoms' charges, and gives any maximum of the density on a bond between two like atoms of a non-metal or metalloid to those atoms.", "Electrons between the atoms, as in an electride, count as an atom's unless the density has a maximum there.", "The values leave out spin–orbit coupling.", "The remaining notes are on the crystal's structure and ground state.", "r²SCAN can give a metal moments that are too large, or that the real one lacks, and can choose the wrong order."], "caution": "The crystal's structure or ground state is in some doubt; see the notes after the results.", "values": {"mean_charges_e": {"Y": 1.67, "Mn": 0.52, "Ir": -1.29}, "mean_basin_volumes_Å3": {"Y": 14.2, "Mn": 12.2, "Ir": 22.0}}, "structure": {"cell": {"a": 5.481, "c": 12.281}, "sites": [["Y", "6c", 0, 0, 0.3739], ["Mn", "3a", 0, 0, 0], ["Ir", "9d", 0.5, 0, 0.5]], "relaxed_in": "r²SCAN", "starting_structure": "a guess, made by putting other elements into another crystal's structure, and relaxing or resizing it with learned potentials"}, "ground_state": {"method": "r²SCAN", "program": "our DFT code", "energy_above_hull_meV_per_atom": 0, "magnetic_order": "ferromagnetic"}, "notes_on_the_results": {"notes": ["The remaining notes are on the crystal's structure and ground state.", "Learned potentials relaxed some other structures of this formula and put them higher, and DFT didn't calculate them, so one may still be lower."]}, "run_times": {"this_property": ["Our DFT code, r²SCAN single point with Bader charges (6 atoms, 1,024 k-points, spin-polarised): 70 s on 4 vCPUs (AMD EPYC)."]}}